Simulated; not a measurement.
{"material": "Pnnm CuSe₂(010) on Fm-3m YN(100)", "family": "metals on semiconductors and insulators", "design": {"substrate": "YN", "film": "CuSe2", "fit": 1}, "method": "One abrupt interface between two stoichiometric slabs in vacuum, at 0 K, with the film strained to the substrate. Indices are on the axes of each space group's standard setting. Each crystal was relaxed beforehand in r²SCAN+rVV10 in VASP. The learned potential PET-MAD ranked its faces and endings, and with D3 chose the arrangement, and but for magnetic metals and some other magnets set the film's thinning and inner displacements and each slab's far face, which DFT holds as they are. r²SCAN+rVV10 in our DFT code (PAW, 480 eV, dipole correction) relaxed up to 6 Å on each side of the interface, and the same atoms of each slab alone, for up to three pairs of endings. The values are those of the pair with the highest work of separation less the cost of its two cuts, which is the potential's less what the bare slabs gain in DFT. Band edges are those of the unstrained bulk crystals in HSE06, plus any spin–orbit shift from r²SCAN in VASP, lined up by the atoms' potentials in each slab's middle, and followed to the interface along any field there.", "check_against_measurements": {"summary": "The barriers were compared with published measurements on 249 pairs, whatever face was measured and with a pair's two barriers related by its measured gap, and were 0.45 eV off for electrons and 0.53 for holes (root mean square), with the largest misses on wide gaps. Their differences between two substrates under one metal beat predicting none, though for electrons only narrowly without the gaps of over 5 eV, but those between two metals on one substrate didn't: they were 0.44 eV off against 0.38, though 70% of those measured at 0.2 eV or more had the right sign. The works were compared with those of 62 pairs, mostly from liquid drops on ceramics or glass and then raised by 28% (the median by which the solid metals' calculated surface energies exceed their liquids' measured surface tensions), and were 0.76 J/m² too high on average, most of all on nitrides, SiC and diamond, and their differences were worse than predicting none (1.04 against 0.54 J/m²). The dipole is unchecked. Where two metals' barriers were calculated to differ by 0.65 eV or more, the measured difference was typically a third of that, so a ranking of metals is the calculation's, and may not hold in real contacts. The 25 electron barriers that were calculated at 0.6 eV or less, with 1.5 eV or more for holes, were 0.5 eV too low on average. About a fifth of the library was added after this comparison: most of its magnets, ordered alloys and semimetals, every crystal of over 24 atoms, and those with Pr, Nd or a noble gas. Eleven electron barriers with those metals, seven of them Cr's, were then 0.77 eV off, or 0.43 without Cr on BN, which was 2.2 eV too low. Three more were stopped unfinished.", "properties": {"electron barrier": {"bar": "missed, with an error in a change of substrate of 0.63 eV, against a bar of 0.40 and 1.31 for predicting no change", "least_change_taken_as_resolved": "0.65 eV"}, "hole barrier": {"bar": "missed, with an error in a change of substrate of 0.80 eV, against a bar of 0.40 and 1.71 for predicting no change", "least_change_taken_as_resolved": "0.8 eV"}}, "failed": {"a barrier's change between two metals on one substrate": "an error of 0.44 eV, against a bar of 0.40 and 0.38 for predicting no change", "work of separation": "an error in a change of 1.04 J/m², against a bar of 0.45 and 0.54 for predicting no change"}}, "known_limit": "Against measurements of liquid metals on crystals with a gap, this method's works of separation did worse than predicting no change. They are those of ideal, clean faces, and can be many times the measured ones, above all on diamond, SiC and nitrides. Our DFT code often warns that a k-mesh, which is shifted off Γ, lacks the crystal's symmetry. For 107 bulk crystals with that warning, the HSE06 gaps were within 0.1 eV of VASP's. Its effect on the slabs is untested.", "warnings": ["Nothing tests how far the two crystals would react in time, or whether this interface could be grown. Other faces, endings or oxygen contents can give very different values."], "caution": "Some of these results are doubtful; see the notes after them.", "substrate": {"formula": "YN", "space_group": "Fm-3m", "lattice_lengths_A": [4.887, 4.887, 4.887], "face": "(100)", "cells_in_the_ending": 1, "outer_planes_before_relaxing": "YN, YN at 2.4 Å", "on_the_relaxed_bare_face": "each element's outermost atom lies at a depth of 0.0 Å for Y and 0.0 Å for N", "hse06_gap_eV": 1.06, "r2scan_rvv10_gap_without_spin_orbit_coupling_eV": 0.55, "spin_orbit_coupling_included": true, "bare_ionisation_energy_eV": 3.99, "bare_electron_affinity_eV": 2.92}, "film": {"formula": "CuSe2", "space_group": "Pnnm", "lattice_lengths_A": [5.006, 6.195, 3.737], "face": "(010)", "cells_in_the_ending": 1, "outer_planes_before_relaxing": "Se, Cu at 0.7 Å, Se at 1.4 Å", "on_the_relaxed_bare_face": "each element's outermost atom lies at a depth of 0.0 Å for Se and 0.9 Å for Cu", "note": "The lattice lengths are the unstrained crystal's, and the bare levels the strained film's.", "bare_work_function_eV": 5.04}, "fit": "4 cells of CuSe₂(010) on 6 of YN(100), with [100] along [001], in 71.6 Å² and 168 atoms; the film is strained by −1.9% and −2.4% in the plane and +3.5% along its normal", "values": {"electron_barrier_eV": 0.71, "hole_barrier_eV": 0.35, "work_of_separation_J_per_m2": 0.66, "shortest_distance_across_A": 2.92, "interface_dipole_eV": 1.4}, "standard_errors": {"electron_barrier_eV": 0.2, "hole_barrier_eV": 0.2, "interface_dipole_eV": 0.2}, "definitions": {"electron_barrier_eV": "The substrate's conduction edge less the Fermi level.", "hole_barrier_eV": "The Fermi level less the substrate's valence edge.", "work_of_separation_J_per_m2": "The energy to part the interface into two relaxed slabs, with the film still strained.", "shortest_distance_across_A": "The shortest distance between an atom of the substrate and one of the film.", "interface_dipole_eV": "How far joining raises the film's levels against the substrate's, from where a common vacuum level puts them.", "standard_errors": "Rough allowances for tied endings, a field in a slab, charge in r²SCAN's bands or a semimetal's gap on the k-mesh. They aren't statistical, and leave out the method's own error."}, "search": ["the learned potential PET-MAD, with D3's dispersion, relaxed 32 placings, and has a work of separation of 0.94 J/m² for this one", "YN ends, before relaxing and in one cell of its face, in YN, YN at 2.4 Å", "CuSe₂ ends, before relaxing and in one cell of its face, in Se, Cu at 0.7 Å, Se at 1.4 Å"], "other_endings": [], "bonding": "shortest distance across 2.92 Å (Se–N, the film's atom first); contacts within 1.17 times their covalent radii and 0.7 Å of both atoms' shortest: Se–Y 8.4 per nm² at 2.98–3.18 Å, Cu–Y 2.8 per nm² at 3.65–3.67 Å", "structure": {"cell_A": [[3.455, 3.455, 0.0], [-10.366, 10.366, 0.0], [0.0, 0.0, 50.4]], "symbols": "Y N Y N Y N Y N Y N Y N Y N Y N Y N Y N Y N Y N Y N Y N Y N Y N Y N Y N Y N Y N Y N Y N Y N Y N Y N Y N Y N Y N Y N Y N Y N Y N Y N Y N Y N Y N Y N Y N Y N Y N Y N Y N Y N Y N Y N Y N Y N Y N Y N Y N Y N Y N Y N Y N Y N Y N Y N Y N Y N Y N Se Cu Se Se Cu Se Se Cu Se Se Cu Se Se Cu Se Se Cu Se Se Cu Se Se Cu Se Se Cu Se Se Cu Se Se Cu Se Se Cu Se Se Cu Se Se Cu Se Se Cu Se Se Cu Se", "substrate_atoms": 120, "positions_from_the_learned_potential_A": [[-5.18, 8.64, 7.33], [-3.46, 10.36, 7.37], [-6.91, 6.91, 9.72], [-5.19, 8.64, 9.7], [-5.18, 8.64, 12.17], [-3.46, 6.91, 12.17], [-3.46, 10.37, 14.61], [-5.18, 8.64, 14.61], [-5.18, 8.64, 17.06], [-6.91, 10.37, 17.06], [-3.46, 10.37, 19.5], [-5.18, 8.64, 19.5], [-5.18, 8.64, 21.94], [-3.46, 6.91, 21.94], [-3.46, 10.37, 24.39], [-5.18, 8.64, 24.39], [-5.19, 8.64, 26.86], [-6.91, 10.38, 26.84], [-3.46, 10.37, 29.33], [-5.22, 8.61, 29.15], [-5.18, 12.09, 7.33], [-6.92, 10.36, 7.37], [-6.91, 10.37, 9.72], [-5.19, 12.09, 9.7], [-5.18, 12.09, 12.17], [-3.46, 10.37, 12.17], [-6.91, 10.37, 14.61], [-5.18, 12.09, 14.61], [-5.18, 12.09, 17.06], [-6.91, 13.82, 17.06], [-6.91, 10.37, 19.5], [-5.18, 12.09, 19.5], [-5.18, 12.09, 21.94], [-3.46, 10.37, 21.94], [-6.91, 10.37, 24.39], [-5.18, 12.09, 24.39], [-8.63, 8.64, 26.86], [3.45, 3.45, 26.82], [-6.91, 10.38, 29.3], [-8.63, 8.69, 29.14], [-1.73, 5.18, 7.33], [-0.0, 6.91, 7.37], [-3.45, 3.46, 9.72], [-1.73, 5.18, 9.7], [-1.73, 5.18, 12.17], [-0.0, 3.46, 12.17], [-0.0, 6.91, 14.61], [-1.73, 5.18, 14.61], [-1.73, 5.18, 17.06], [-3.46, 6.91, 17.06], [-0.0, 6.91, 19.5], [-1.73, 5.18, 19.5], [-1.73, 5.18, 21.94], [-0.0, 3.46, 21.94], [-0.0, 6.91, 24.39], [-1.73, 5.18, 24.39], [-1.72, 5.18, 26.86], [-3.45, 6.91, 26.83], [-3.45, 3.45, 29.32], [-1.77, 5.15, 29.15], [-1.73, 8.64, 7.33], [-3.46, 6.91, 7.37], [-3.45, 6.91, 9.72], [-1.73, 8.64, 9.7], [-1.73, 8.64, 12.17], [-0.0, 6.91, 12.17], [-3.46, 6.91, 14.61], [-1.73, 8.64, 14.61], [-1.73, 8.64, 17.06], [-3.46, 10.37, 17.06], [-3.46, 6.91, 19.5], [-1.73, 8.64, 19.5], [-1.73, 8.64, 21.94], [-3.46, 3.46, 21.94], [-3.46, 6.91, 24.39], [-1.73, 8.64, 24.39], [-1.73, 8.64, 26.86], [-3.47, 10.36, 26.84], [-3.46, 6.9, 29.27], [-5.17, 5.2, 29.15], [-8.64, 12.09, 7.33], [3.45, 3.45, 7.37], [-10.36, 10.37, 9.72], [1.72, 1.73, 9.7], [1.73, 1.73, 12.17], [-6.91, 10.37, 12.17], [3.46, 3.46, 14.61], [-8.64, 12.09, 14.61], [1.73, 1.73, 17.06], [-0.0, 3.46, 17.06], [0.0, 0.0, 19.5], [1.73, 1.73, 19.5], [1.73, 1.73, 21.94], [-6.91, 10.37, 21.94], [0.0, 0.0, 24.39], [1.73, 1.73, 24.39], [-8.63, 12.1, 26.85], [0.01, 3.46, 26.84], [-10.34, 10.39, 29.29], [1.69, 1.7, 29.13], [1.73, 5.18, 7.33], [-0.0, 3.45, 7.37], [0.0, 3.46, 9.72], [1.72, 5.18, 9.7], [1.73, 5.18, 12.17], [3.46, 3.46, 12.17], [-0.0, 3.46, 14.61], [-1.73, 1.73, 14.61], [1.73, 5.18, 17.06], [-0.0, 6.91, 17.06], [-0.0, 3.46, 19.5], [1.73, 5.18, 19.5], [-1.73, 1.73, 21.94], [3.46, 3.46, 21.94], [-0.0, 3.46, 24.39], [1.73, 5.18, 24.39], [-1.72, 1.73, 26.86], [-0.01, 6.9, 26.84], [0.02, 3.46, 29.3], [-1.69, 1.74, 29.14], [-3.22, 4.61, 43.07], [-2.02, 8.41, 42.13], [-1.86, 5.97, 41.72], [-4.86, 5.57, 39.79], [-2.49, 5.34, 39.11], [-2.72, 7.7, 38.38], [-3.17, 4.67, 36.64], [-2.07, 8.36, 35.91], [-1.84, 5.98, 35.24], [-4.94, 5.49, 33.23], [-2.51, 5.23, 32.96], [-2.99, 7.45, 32.17], [-5.81, 7.2, 43.07], [-4.61, 11.0, 42.13], [-4.46, 8.56, 41.72], [-7.45, 8.16, 39.79], [-5.08, 7.93, 39.11], [-5.31, 10.29, 38.38], [-5.76, 7.26, 36.64], [-4.66, 10.97, 35.9], [-4.45, 8.59, 35.24], [-7.55, 8.19, 33.37], [-5.2, 7.92, 32.97], [-5.24, 10.13, 31.93], [-8.4, 9.8, 43.07], [3.17, 3.23, 42.13], [-7.05, 11.15, 41.72], [0.33, 0.38, 39.79], [-7.67, 10.53, 39.11], [2.46, 2.52, 38.38], [-8.34, 9.88, 36.61], [3.14, 3.2, 35.81], [-7.02, 11.18, 35.18], [0.31, 0.38, 33.36], [-7.62, 10.6, 32.83], [2.43, 2.49, 31.9], [-0.63, 2.02, 43.07], [0.58, 5.82, 42.13], [0.73, 3.38, 41.72], [-2.26, 2.98, 39.79], [0.1, 2.75, 39.11], [-0.13, 5.11, 38.38], [-0.55, 2.09, 36.61], [0.54, 5.77, 35.89], [0.75, 3.41, 35.18], [-2.24, 2.88, 33.38], [0.16, 2.82, 32.83], [-0.29, 5.18, 31.93]], "relaxed_positions_A": [[-5.18, 8.64, 7.33], [-3.46, 10.36, 7.37], [-6.91, 6.91, 9.72], [-5.19, 8.64, 9.7], [-5.18, 8.64, 12.17], [-3.46, 6.91, 12.17], [-3.46, 10.37, 14.61], [-5.18, 8.64, 14.61], [-5.18, 8.64, 17.06], [-6.91, 10.37, 17.06], [-3.46, 10.37, 19.5], [-5.18, 8.64, 19.5], [-5.18, 8.64, 21.94], [-3.46, 6.91, 21.94], [-3.46, 10.37, 24.39], [-5.18, 8.64, 24.39], [-5.19, 8.64, 26.84], [-6.91, 10.37, 26.84], [-3.46, 10.37, 29.28], [-5.23, 8.61, 29.16], [-5.18, 12.09, 7.33], [-6.92, 10.36, 7.37], [-6.91, 10.37, 9.72], [-5.19, 12.09, 9.7], [-5.18, 12.09, 12.17], [-3.46, 10.37, 12.17], [-6.91, 10.37, 14.61], [-5.18, 12.09, 14.61], [-5.18, 12.09, 17.06], [-6.91, 13.82, 17.06], [-6.91, 10.37, 19.5], [-5.18, 12.09, 19.5], [-5.18, 12.09, 21.94], [-3.46, 10.37, 21.94], [-6.91, 10.37, 24.39], [-5.18, 12.09, 24.39], [-8.64, 8.64, 26.83], [3.45, 3.45, 26.82], [-6.92, 10.38, 29.25], [-8.63, 8.68, 29.13], [-1.73, 5.18, 7.33], [-0.0, 6.91, 7.37], [-3.45, 3.46, 9.72], [-1.73, 5.18, 9.7], [-1.73, 5.18, 12.17], [0.0, 3.46, 12.17], [0.0, 6.91, 14.61], [-1.73, 5.18, 14.61], [-1.73, 5.18, 17.06], [-3.46, 6.91, 17.06], [0.0, 6.91, 19.5], [-1.73, 5.18, 19.5], [-1.73, 5.18, 21.94], [0.0, 3.46, 21.94], [0.0, 6.91, 24.39], [-1.73, 5.18, 24.39], [-1.73, 5.18, 26.84], [-3.45, 6.91, 26.84], [-3.45, 3.45, 29.28], [-1.76, 5.14, 29.16], [-1.73, 8.64, 7.33], [-3.46, 6.91, 7.37], [-3.45, 6.91, 9.72], [-1.73, 8.64, 9.7], [-1.73, 8.64, 12.17], [0.0, 6.91, 12.17], [-3.46, 6.91, 14.61], [-1.73, 8.64, 14.61], [-1.73, 8.64, 17.06], [-3.46, 10.37, 17.06], [-3.46, 6.91, 19.5], [-1.73, 8.64, 19.5], [-1.73, 8.64, 21.94], [-3.46, 3.46, 21.94], [-3.46, 6.91, 24.39], [-1.73, 8.64, 24.39], [-1.73, 8.63, 26.84], [-3.47, 10.36, 26.84], [-3.47, 6.9, 29.24], [-5.17, 5.2, 29.14], [-8.64, 12.09, 7.33], [3.45, 3.45, 7.37], [-10.36, 10.37, 9.72], [1.72, 1.73, 9.7], [1.73, 1.73, 12.17], [-6.91, 10.37, 12.17], [3.46, 3.46, 14.61], [-8.64, 12.09, 14.61], [1.73, 1.73, 17.06], [0.0, 3.46, 17.06], [0.0, 0.0, 19.5], [1.73, 1.73, 19.5], [1.73, 1.73, 21.94], [-6.91, 10.37, 21.94], [0.0, 0.0, 24.39], [1.73, 1.73, 24.39], [-8.63, 12.1, 26.83], [0.01, 3.46, 26.84], [-10.35, 10.39, 29.25], [1.69, 1.69, 29.14], [1.73, 5.18, 7.33], [-0.0, 3.45, 7.37], [0.0, 3.46, 9.72], [1.72, 5.18, 9.7], [1.73, 5.18, 12.17], [3.46, 3.46, 12.17], [0.0, 3.46, 14.61], [-1.73, 1.73, 14.61], [1.73, 5.18, 17.06], [0.0, 6.91, 17.06], [0.0, 3.46, 19.5], [1.73, 5.18, 19.5], [-1.73, 1.73, 21.94], [3.46, 3.46, 21.94], [0.0, 3.46, 24.39], [1.73, 5.18, 24.39], [-1.73, 1.73, 26.83], [-0.01, 6.9, 26.84], [0.01, 3.45, 29.26], [-1.7, 1.74, 29.13], [-3.22, 4.62, 43.13], [-2.02, 8.41, 42.19], [-1.87, 5.97, 41.78], [-4.86, 5.57, 39.85], [-2.49, 5.35, 39.17], [-2.72, 7.7, 38.44], [-3.17, 4.66, 36.67], [-2.07, 8.35, 35.97], [-1.84, 5.98, 35.28], [-4.92, 5.5, 33.28], [-2.5, 5.25, 32.98], [-2.96, 7.46, 32.18], [-5.81, 7.21, 43.13], [-4.61, 11.0, 42.19], [-4.46, 8.56, 41.78], [-7.45, 8.16, 39.85], [-5.08, 7.94, 39.17], [-5.31, 10.3, 38.44], [-5.77, 7.26, 36.67], [-4.66, 10.97, 35.93], [-4.44, 8.59, 35.28], [-7.53, 8.18, 33.38], [-5.18, 7.93, 32.99], [-5.23, 10.13, 31.92], [-8.4, 9.8, 43.13], [3.17, 3.23, 42.19], [-7.05, 11.15, 41.78], [0.33, 0.39, 39.85], [-7.68, 10.53, 39.17], [2.46, 2.52, 38.44], [-8.33, 9.88, 36.62], [3.16, 3.22, 35.83], [-7.0, 11.19, 35.19], [0.31, 0.37, 33.36], [-7.62, 10.58, 32.85], [2.43, 2.48, 31.86], [-0.63, 2.02, 43.13], [0.57, 5.82, 42.19], [0.73, 3.38, 41.78], [-2.27, 2.98, 39.85], [0.1, 2.75, 39.17], [-0.13, 5.11, 38.44], [-0.54, 2.09, 36.62], [0.55, 5.77, 35.93], [0.77, 3.42, 35.19], [-2.25, 2.9, 33.38], [0.16, 2.81, 32.85], [-0.29, 5.19, 31.91]], "largest_force_eV_per_A": 0.014}, "notes_on_the_results": {"warnings": ["The Fermi level has reached r²SCAN's own valence band, whose carriers hold it back, so the barriers are less sure. The edges are read just behind the relaxed atoms."]}, "run_times": ["structure search with the learned potential PET-MAD and D3 (168 atoms): 150 s on 16 vCPUs (Intel Xeon).", "r²SCAN+rVV10 potentials and edges of a bulk crystal in our DFT code (2 atoms): 4 s on 16 vCPUs (AMD EPYC).", "HSE06 band edges of a bulk crystal in our DFT code (2 atoms): 5 s on 16 vCPUs (AMD EPYC).", "r²SCAN+rVV10 relaxation of a slab in our DFT code, 3 runs (48 to 168 atoms): 90 to 1,975 s each on 16 vCPUs (Intel Xeon).", "r²SCAN+rVV10 single point of a slab in our DFT code, 3 runs (48 to 168 atoms): 71 to 747 s each on 16 vCPUs (Intel Xeon)."]}